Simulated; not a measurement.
{"material": "Pn-3m Ag₂O(110) on F-43m GaP(110)", "family": "junctions of semiconductors and insulators", "design": {"substrate": "GaP", "film": "Ag2O", "fit": 1}, "method": "One abrupt interface between two stoichiometric slabs in vacuum, at 0 K, with the film strained to the substrate. Indices are on the axes of each space group's standard setting. Each crystal was relaxed beforehand in r²SCAN+rVV10 in VASP. The learned potential PET-MAD ranked its faces and endings, and with D3 chose the arrangement, and but for magnetic metals and some other magnets set the film's thinning and inner displacements and each slab's far face, which DFT holds as they are. r²SCAN+rVV10 in our DFT code (PAW, 480 eV, dipole correction) relaxed up to 6 Å on each side of the interface, and the same atoms of each slab alone, for up to three pairs of endings. The values are those of the pair with the highest work of separation less the cost of its two cuts, which is the potential's less what the bare slabs gain in DFT. Band edges are those of the unstrained bulk crystals in HSE06, plus any spin–orbit shift from r²SCAN in VASP, lined up by the atoms' potentials in each slab's middle, and followed to the interface along any field there.", "check_against_measurements": {"summary": "The valence offsets were compared with published measurements on 103 pairs, whatever face was measured, and the conduction offsets on 40, many of them derived from measured gaps. They were 0.91 and 0.93 eV off (root mean square). Half of the valence offsets were within 0.38 eV, but 19 missed by over 1 eV, and the worst by 3.9 eV. Sorted afterwards, those with a face that is said to be made neutral by a partly filled plane, or with a warning of a field, did no better than predicting no change, and those with a gap of over 6 eV were about 1.2 eV off. The work and the dipole are unchecked. About a fifth of the library was added after this comparison: most of its magnets, ordered alloys and semimetals, every crystal of over 24 atoms, and those with Pr, Nd or a noble gas.", "properties": {"valence offset": {"bar": "missed, with a mean error in a change of 0.92 eV, against a bar of 0.35 and 1.76 for predicting no change", "least_change_taken_as_resolved": "0.95 eV"}, "conduction offset": {"bar": "missed, with a mean error in a change of 0.70 eV, against a bar of 0.35 and 1.42 for predicting no change", "least_change_taken_as_resolved": "0.95 eV"}}}, "known_limit": "Our DFT code often warns that a k-mesh, which is shifted off Γ, lacks the crystal's symmetry. For 107 bulk crystals with that warning, the HSE06 gaps were within 0.1 eV of VASP's. Its effect on the slabs is untested.", "warnings": ["Nothing tests how far the two crystals would react in time, or whether this interface could be grown. Other faces, endings or oxygen contents can give very different values."], "caution": "Some of these results are doubtful; see the notes after them.", "substrate": {"formula": "GaP", "space_group": "F-43m", "lattice_lengths_A": [5.434, 5.434, 5.434], "face": "(110)", "cells_in_the_ending": 1, "outer_planes_before_relaxing": "GaP, GaP at 1.9 Å", "on_the_relaxed_bare_face": "each element's outermost atom lies at a depth of 0.0 Å for P and 0.6 Å for Ga", "hse06_gap_eV": 2.21, "r2scan_rvv10_gap_without_spin_orbit_coupling_eV": 1.79, "spin_orbit_coupling_included": true, "bare_ionisation_energy_eV": 5.75, "bare_electron_affinity_eV": 3.54}, "film": {"formula": "Ag2O", "space_group": "Pn-3m", "lattice_lengths_A": [4.729, 4.729, 4.729], "face": "(110)", "cells_in_the_ending": 1, "outer_planes_before_relaxing": "Ag, Ag₂O₂ at 1.7 Å (the cut goes through a plane of Ag₂, and leaves it partly filled, with Ag)", "on_the_relaxed_bare_face": "each element's outermost atom lies at a depth of 0.0 Å for Ag and 0.3 Å for O", "note": "The lattice lengths are the unstrained crystal's, and the bare levels the strained film's.", "hse06_gap_eV": 1.03, "r2scan_rvv10_gap_without_spin_orbit_coupling_eV": 0.24, "spin_orbit_coupling_included": true, "bare_ionisation_energy_eV": 5.51, "bare_electron_affinity_eV": 4.48}, "fit": "2 cells of Ag₂O(110) on 3 of GaP(110), with [1-10] along [1-1-2], in 62.6 Å² and 144 atoms; the film is strained by −0.5% and −0.5% in the plane and +1.0% along its normal", "values": {"valence_offset_eV": -0.65, "conduction_offset_eV": -1.83, "work_of_separation_J_per_m2": 1.82, "shortest_distance_across_A": 1.87, "interface_dipole_eV": -0.88, "alignment": "staggered (type II), with the lower conduction edge in Ag₂O and the higher valence edge in GaP"}, "standard_errors": {"valence_offset_eV": 0.2, "conduction_offset_eV": 0.2, "interface_dipole_eV": 0.2}, "definitions": {"valence_offset_eV": "The film's valence edge less the substrate's.", "conduction_offset_eV": "The film's conduction edge less the substrate's.", "work_of_separation_J_per_m2": "The energy to part the interface into two relaxed slabs, with the film still strained.", "shortest_distance_across_A": "The shortest distance between an atom of the substrate and one of the film.", "interface_dipole_eV": "How far joining raises the film's levels against the substrate's, from where a common vacuum level puts them.", "standard_errors": "Rough allowances for tied endings, a field in a slab, charge in r²SCAN's bands or a semimetal's gap on the k-mesh. They aren't statistical, and leave out the method's own error."}, "search": ["the learned potential PET-MAD, with D3's dispersion, relaxed 32 placings, and has a work of separation of 1.77 J/m² for this one", "GaP ends, before relaxing and in one cell of its face, in GaP, GaP at 1.9 Å", "Ag₂O ends, before relaxing and in one cell of its face, in Ag, Ag₂O₂ at 1.7 Å (the cut goes through a plane of Ag₂, and leaves it partly filled, with Ag)"], "other_endings": [], "bonding": "shortest distance across 1.87 Å (O–Ga, the film's atom first); contacts within 1.17 times their covalent radii and 0.7 Å of both atoms' shortest: O–Ga 4.8 per nm² at 1.87–1.88 Å, Ag–P 8.0 per nm² at 2.35–2.91 Å", "structure": {"cell_A": [[3.843, 5.434, 0.0], [-7.685, 5.434, 0.0], [0.0, 0.0, 53.76]], "symbols": "Ga P Ga P Ga P Ga P Ga P Ga P Ga P Ga P Ga P Ga P Ga P Ga P Ga P Ga P Ga P Ga P Ga P Ga P Ga P Ga P Ga P Ga P Ga P Ga P Ga P Ga P Ga P Ga P Ga P Ga P Ag Ag Ag O O Ag Ag Ag Ag O O Ag Ag Ag Ag O O Ag Ag Ag Ag O O Ag Ag Ag Ag O O Ag Ag Ag Ag O O Ag Ag Ag Ag O O Ag Ag Ag Ag O O Ag Ag Ag Ag O O Ag Ag Ag Ag O O Ag Ag Ag Ag O O Ag Ag Ag Ag O O Ag Ag Ag Ag O O Ag Ag Ag Ag O O Ag", "substrate_atoms": 60, "positions_from_the_learned_potential_A": [[-1.93, 7.77, 7.22], [-3.85, 6.64, 6.62], [-3.84, 5.44, 8.67], [-5.77, 4.08, 8.75], [-1.92, 8.14, 10.68], [-3.84, 6.77, 10.64], [-3.84, 5.43, 12.58], [-1.92, 9.51, 12.58], [-1.92, 8.15, 14.5], [-3.84, 6.79, 14.5], [-3.84, 5.43, 16.42], [-1.92, 9.51, 16.42], [-1.92, 8.15, 18.34], [-3.84, 6.79, 18.34], [-3.84, 5.43, 20.29], [-1.93, 9.51, 20.27], [-1.92, 8.13, 22.2], [-3.85, 6.79, 22.21], [-3.84, 5.42, 24.15], [-1.91, 9.45, 24.15], [-5.77, 7.77, 7.22], [-0.01, 1.2, 6.62], [-0.0, 0.0, 8.67], [1.92, 4.08, 8.75], [-5.76, 8.14, 10.68], [-0.0, 1.34, 10.64], [0.0, 0.0, 12.58], [1.92, 4.08, 12.58], [1.92, 2.72, 14.5], [0.0, 1.36, 14.5], [0.0, 0.0, 16.42], [1.92, 4.08, 16.42], [1.92, 2.72, 18.34], [0.0, 1.36, 18.34], [3.84, 5.43, 20.28], [1.92, 4.07, 20.25], [-5.76, 8.13, 22.16], [-0.01, 1.36, 22.19], [-3.85, 10.76, 24.05], [1.93, 4.0, 24.07], [-1.93, 2.34, 7.22], [-0.01, 6.64, 6.62], [-0.0, 5.44, 8.67], [-1.92, 4.08, 8.75], [-1.92, 2.7, 10.68], [-0.0, 6.77, 10.64], [0.0, 5.43, 12.58], [-1.92, 4.08, 12.58], [-1.92, 2.72, 14.5], [0.0, 6.79, 14.5], [0.0, 5.43, 16.42], [-1.92, 4.08, 16.42], [-1.92, 2.72, 18.34], [-0.0, 6.79, 18.34], [0.01, 5.44, 20.26], [-1.91, 4.09, 20.22], [-1.92, 2.76, 22.16], [0.02, 6.82, 22.14], [0.04, 5.37, 23.98], [-1.92, 4.11, 24.03], [-5.74, 7.86, 47.14], [-3.32, 8.36, 46.16], [-5.41, 5.4, 46.17], [0.27, 3.61, 46.45], [-3.54, 10.37, 46.36], [3.2, 5.6, 44.69], [1.01, 3.06, 44.54], [-5.54, 5.66, 42.97], [-3.61, 8.38, 42.97], [2.2, 6.31, 43.01], [-5.56, 7.72, 42.96], [1.17, 2.95, 41.28], [3.09, 5.67, 41.27], [-3.64, 8.38, 39.59], [-5.55, 5.67, 39.58], [0.22, 3.62, 39.59], [-3.65, 10.43, 39.59], [3.09, 5.66, 37.9], [1.17, 2.96, 37.89], [-5.56, 5.66, 36.21], [-3.63, 8.38, 36.21], [2.15, 6.33, 36.21], [-5.57, 7.71, 36.21], [1.17, 2.95, 34.52], [3.09, 5.67, 34.52], [-3.64, 8.38, 32.83], [-5.55, 5.67, 32.83], [0.22, 3.62, 32.83], [-3.65, 10.43, 32.83], [3.09, 5.66, 31.15], [1.17, 2.96, 31.14], [-5.41, 5.66, 29.52], [-3.57, 8.55, 29.14], [2.03, 6.14, 29.5], [-5.47, 7.75, 29.43], [0.42, 2.58, 28.4], [2.96, 5.5, 27.68], [-3.99, 8.55, 26.23], [-5.77, 4.95, 26.79], [-1.52, 2.85, 27.64], [-0.06, 0.66, 25.75], [1.08, 2.49, 25.67], [-1.9, 5.14, 47.14], [0.52, 5.65, 46.16], [-1.57, 2.69, 46.17], [-3.57, 6.32, 46.45], [0.3, 7.66, 46.36], [-0.64, 8.32, 44.69], [-2.83, 5.78, 44.54], [-1.7, 2.94, 42.97], [0.23, 5.67, 42.97], [-1.64, 9.02, 43.01], [-1.72, 5.0, 42.96], [-2.67, 5.66, 41.28], [-0.76, 8.39, 41.27], [0.2, 5.66, 39.59], [-1.71, 2.95, 39.58], [-3.62, 6.33, 39.59], [0.2, 7.71, 39.59], [-0.75, 8.38, 37.9], [-2.68, 5.67, 37.89], [-1.72, 2.95, 36.21], [0.21, 5.67, 36.21], [-1.7, 9.05, 36.21], [-1.73, 5.0, 36.21], [-2.67, 5.66, 34.52], [-0.76, 8.39, 34.52], [0.2, 5.66, 32.83], [-1.71, 2.95, 32.83], [-3.62, 6.33, 32.83], [0.2, 7.71, 32.83], [-0.75, 8.38, 31.15], [-2.68, 5.67, 31.14], [-1.76, 2.95, 30.11], [0.03, 5.68, 29.49], [-1.53, 9.02, 29.29], [-1.98, 5.21, 29.29], [-3.02, 5.98, 27.61], [-3.62, 3.14, 28.1], [-0.66, 4.61, 26.8], [-1.98, 2.24, 25.49], [-4.07, 6.29, 25.78], [0.14, 6.2, 25.65], [-1.32, 7.78, 25.82]], "relaxed_positions_A": [[-1.93, 7.77, 7.22], [-3.85, 6.64, 6.62], [-3.84, 5.44, 8.67], [-5.77, 4.08, 8.75], [-1.92, 8.14, 10.68], [-3.84, 6.77, 10.64], [-3.84, 5.43, 12.58], [-1.92, 9.51, 12.58], [-1.92, 8.15, 14.5], [-3.84, 6.79, 14.5], [-3.84, 5.43, 16.42], [-1.92, 9.51, 16.42], [-1.92, 8.15, 18.34], [-3.84, 6.79, 18.34], [-3.84, 5.43, 20.28], [-1.93, 9.51, 20.28], [-1.93, 8.12, 22.19], [-3.85, 6.78, 22.22], [-3.85, 5.43, 24.18], [-1.93, 9.49, 24.14], [-5.77, 7.77, 7.22], [-0.01, 1.2, 6.62], [-0.0, 0.0, 8.67], [1.92, 4.08, 8.75], [-5.76, 8.14, 10.68], [-0.0, 1.34, 10.64], [0.0, 0.0, 12.58], [1.92, 4.08, 12.58], [1.92, 2.72, 14.5], [0.0, 1.36, 14.5], [0.0, 0.0, 16.42], [1.92, 4.08, 16.42], [1.92, 2.72, 18.34], [0.0, 1.36, 18.34], [3.83, 5.44, 20.28], [1.92, 4.08, 20.25], [-5.76, 8.13, 22.16], [-0.02, 1.37, 22.2], [-3.87, 10.8, 24.07], [1.93, 4.02, 24.07], [-1.93, 2.34, 7.22], [-0.01, 6.64, 6.62], [-0.0, 5.44, 8.67], [-1.92, 4.08, 8.75], [-1.92, 2.7, 10.68], [-0.0, 6.77, 10.64], [0.0, 5.43, 12.58], [-1.92, 4.08, 12.58], [-1.92, 2.72, 14.5], [0.0, 6.79, 14.5], [0.0, 5.43, 16.42], [-1.92, 4.08, 16.42], [-1.92, 2.72, 18.34], [0.0, 6.79, 18.34], [0.0, 5.44, 20.26], [-1.92, 4.09, 20.23], [-1.93, 2.78, 22.17], [0.02, 6.83, 22.17], [0.04, 5.4, 24.03], [-1.92, 4.12, 24.07], [-5.74, 7.91, 47.12], [-3.32, 8.42, 46.14], [-5.41, 5.46, 46.15], [0.27, 3.66, 46.43], [-3.54, 10.43, 46.34], [3.21, 5.65, 44.67], [1.02, 3.11, 44.52], [-5.54, 5.71, 42.95], [-3.61, 8.44, 42.95], [2.2, 6.36, 42.99], [-5.56, 7.77, 42.94], [1.17, 3.0, 41.26], [3.09, 5.72, 41.25], [-3.64, 8.43, 39.57], [-5.55, 5.72, 39.56], [0.23, 3.67, 39.57], [-3.65, 10.48, 39.57], [3.09, 5.71, 37.88], [1.17, 3.01, 37.87], [-5.56, 5.72, 36.19], [-3.63, 8.44, 36.19], [2.15, 6.39, 36.19], [-5.57, 7.76, 36.19], [1.17, 3.0, 34.5], [3.09, 5.72, 34.5], [-3.64, 8.43, 32.81], [-5.55, 5.72, 32.81], [0.23, 3.67, 32.81], [-3.65, 10.48, 32.81], [3.09, 5.71, 31.13], [1.17, 3.01, 31.12], [-5.38, 5.62, 29.51], [-3.51, 8.51, 29.14], [1.98, 6.14, 29.5], [-5.39, 7.7, 29.51], [0.53, 2.48, 28.41], [2.84, 5.49, 27.65], [-4.03, 8.56, 26.23], [-5.82, 4.97, 26.8], [-1.39, 2.83, 27.66], [-0.08, 0.68, 25.78], [1.04, 2.52, 25.65], [-1.9, 5.2, 47.12], [0.53, 5.7, 46.14], [-1.57, 2.74, 46.15], [-3.57, 6.37, 46.43], [0.31, 7.71, 46.34], [-0.64, 8.37, 44.67], [-2.83, 5.83, 44.52], [-1.69, 2.99, 42.95], [0.24, 5.72, 42.95], [-1.64, 9.07, 42.99], [-1.72, 5.06, 42.94], [-2.67, 5.71, 41.26], [-0.75, 8.44, 41.25], [0.21, 5.72, 39.57], [-1.71, 3.0, 39.56], [-3.62, 6.39, 39.57], [0.2, 7.76, 39.57], [-0.75, 8.43, 37.88], [-2.68, 5.72, 37.87], [-1.72, 3.0, 36.19], [0.21, 5.72, 36.19], [-1.69, 9.1, 36.19], [-1.72, 5.05, 36.19], [-2.67, 5.71, 34.5], [-0.75, 8.44, 34.5], [0.21, 5.72, 32.81], [-1.71, 3.0, 32.81], [-3.62, 6.39, 32.81], [0.2, 7.76, 32.81], [-0.75, 8.43, 31.13], [-2.68, 5.72, 31.12], [-1.7, 2.98, 30.07], [-0.02, 5.72, 29.55], [-1.48, 8.99, 29.23], [-2.01, 5.2, 29.28], [-3.02, 5.94, 27.58], [-3.56, 3.06, 28.02], [-0.55, 4.65, 26.92], [-1.98, 2.26, 25.5], [-4.1, 6.3, 25.81], [0.12, 6.25, 25.7], [-1.37, 7.8, 25.78]], "largest_force_eV_per_A": 0.036}, "notes_on_the_results": {"warnings": ["Ag₂O's bare levels, and so the dipole, are those of its partly filled plane, and may be far from a real surface's. So may the line-up, where the crystals hardly bond.", "In r²SCAN's narrower gaps the two crystals' bands overlap, so charge that passes between them may make the offsets too small.", "The joined cell has rearranged, moving an atom of Ag in Ag₂O by 2.8 Å, and another search could end elsewhere.", "The crystals have begun to react or mix, and the values include that. These atoms have lost at least half of their shortest bonds to their own crystal, and are bonded to the other: 1 Ag of Ag₂O (from O to P).", "Alone, the slab of Ag₂O has rearranged, moving an atom of Ag by 2.1 Å. Its bare levels are that slab's, and the work is measured against it."]}, "run_times": ["structure search with the learned potential PET-MAD and D3 (144 atoms): 363 s on 16 vCPUs (Intel Xeon).", "r²SCAN+rVV10 potentials and edges of a bulk crystal in our DFT code, 2 runs (2 to 6 atoms): 3 to 4 s each on 16 vCPUs (AMD EPYC).", "HSE06 band edges of a bulk crystal in our DFT code, 2 runs (2 to 6 atoms): 6 to 8 s each on 16 vCPUs (AMD EPYC, Intel Xeon).", "r²SCAN+rVV10 relaxation of a slab in our DFT code, 3 runs (60 to 144 atoms): 24 to 732 s each on 16 vCPUs (AMD EPYC, Intel Xeon).", "r²SCAN+rVV10 single point of a slab in our DFT code, 3 runs (60 to 144 atoms): 16 to 168 s each on 16 vCPUs (AMD EPYC, Intel Xeon)."]}